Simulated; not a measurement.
{"series": "Adsorption of SiHx on bare α-Al₂O₃(0001)", "what_changes": "the number of H", "about": "These values are gathered from the members' own records, and the series may have further members that aren't given here. A pair of members is compared in the methods that have both. The methods disagree on it if two put it in opposite orders, each by more than any stated margin, and it's otherwise too close to tell if one is within that margin. Signs are counted likewise. A percentage is null where the mean size is within the margin. Agreement between methods doesn't show that they're right.", "quantities": [{"quantity": "adsorption energy, in eV", "methods_and_checks": ["Plane-wave PAW DFT, with one adsorbate in a periodic slab's cell. A learned potential proposed the poses, r²SCAN+rVV10 relaxed the best, and the other functionals took its lowest structure, which they relaxed again on metals and left as it was elsewhere, so another form may be lower in them. Each value is for the lowest structure found in which the adsorbate stays whole, counted from the clean slab and the free adsorbate, and is negative for binding. A member that reacted in every start, or in effect in its lowest structure, is missing. Reactions weren't searched for and no barrier was calculated, so a member with no remark on a lower product may be only metastable too. Members can also differ in their cell, as each one's coverage shows, and unlike surfaces in their slab's thickness and in how fully they're ended."], "members": [{"member": "SiH2", "note": "0.7 per nm²; Si bonded to the surface's Al at 2.32 Å; the search also met a lower product of a reaction, at -3.56 eV in r²SCAN+rVV10; its class is unchecked against measurements", "r²SCAN+rVV10": -2.51, "rev-vdW-DF2": -2.27, "RPBE-D3": -2.24, "HSE06-D3": -2.51, "ωB97M-V": -2.24}, {"member": "SiH3", "note": "0.7 per nm²; Si bonded to the surface's O at 1.69 Å; the search also met a lower product of a reaction, at -1.60 eV in r²SCAN+rVV10; its class is unchecked against measurements", "r²SCAN+rVV10": -1.02, "rev-vdW-DF2": -0.96, "RPBE-D3": -0.87, "HSE06-D3": -1.11, "ωB97M-V": -0.93}, {"member": "SiH4", "note": "0.7 per nm²; H partly bonded to the surface's Al at 1.88 Å; the search also met a lower product of a reaction, at -1.11 eV in r²SCAN+rVV10; its class is unchecked against measurements", "r²SCAN+rVV10": -0.54, "rev-vdW-DF2": -0.48, "RPBE-D3": -0.49, "HSE06-D3": -0.64, "ωB97M-V": -0.53}], "agreement": {"margin": 0.05, "all methods": {"on_each_member's_sign": {"agree": 3, "disagree": 0}, "on_each_pair's_order": {"agree": 3, "disagree": 0}}, "rev-vdW-DF2 against r²SCAN+rVV10": {"on_each_member's_sign": {"agree": 3, "disagree": 0}, "on_each_pair's_order": {"agree": 3, "disagree": 0}, "mean_difference": 0.12, "mean_absolute_difference_as_percent_of_the_mean_size": 8.8, "mean_absolute_difference_in_changes_between_members_as_percent_of_their_mean_size": 9.1}, "RPBE-D3 against r²SCAN+rVV10": {"on_each_member's_sign": {"agree": 3, "disagree": 0}, "on_each_pair's_order": {"agree": 3, "disagree": 0}, "mean_difference": 0.157, "mean_absolute_difference_as_percent_of_the_mean_size": 11.5, "mean_absolute_difference_in_changes_between_members_as_percent_of_their_mean_size": 11.2}, "HSE06-D3 against r²SCAN+rVV10": {"on_each_member's_sign": {"agree": 3, "disagree": 0}, "on_each_pair's_order": {"agree": 3, "disagree": 0}, "mean_difference": -0.0633, "mean_absolute_difference_as_percent_of_the_mean_size": 4.7, "mean_absolute_difference_in_changes_between_members_as_percent_of_their_mean_size": 5.1}, "ωB97M-V against r²SCAN+rVV10": {"on_each_member's_sign": {"agree": 3, "disagree": 0}, "on_each_pair's_order": {"agree": 3, "disagree": 0}, "mean_difference": 0.123, "mean_absolute_difference_as_percent_of_the_mean_size": 9.1, "mean_absolute_difference_in_changes_between_members_as_percent_of_their_mean_size": 13.2}}}]}